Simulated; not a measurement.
{"material": "P-3m1 Ge₂Sb₂Te₅(0001) on Cmcm TlI(001)", "family": "junctions of semiconductors and insulators", "design": {"substrate": "TlI", "film": "Ge2Sb2Te5", "fit": 1}, "method": "One abrupt interface between two stoichiometric slabs in vacuum, at 0 K, with the film strained to the substrate. Indices are on the axes of each space group's standard setting. Each crystal was relaxed beforehand in r²SCAN+rVV10 in VASP. The learned potential PET-MAD ranked its faces and endings, and with D3 chose the arrangement, and but for magnetic metals and some other magnets set the film's thinning and inner displacements and each slab's far face, which DFT holds as they are. r²SCAN+rVV10 in our DFT code (PAW, 480 eV, dipole correction) relaxed up to 6 Å on each side of the interface, and the same atoms of each slab alone, for up to three pairs of endings. The values are those of the pair with the highest work of separation less the cost of its two cuts, which is the potential's less what the bare slabs gain in DFT. Band edges are those of the unstrained bulk crystals in HSE06, plus any spin–orbit shift, lined up by the atoms' potentials in each slab's middle, and followed to the interface along any field there. The spin–orbit shifts of TlI and Ge₂Sb₂Te₅ are HSE06's own, on that build. They're how far the whole zone's edges move, against the mean potential, when the coupling is turned on. A bare slab's levels follow its field only until a band edge reaches the Fermi level, but the dipole follows it all the way, as the joined cell's levels do.", "check_against_measurements": {"summary": "The valence offsets were compared with published measurements on 103 pairs, whatever face was measured, and the conduction offsets on 40, many of them derived from measured gaps. They were 0.91 and 0.93 eV off (root mean square). Half of the valence offsets were within 0.38 eV, but 19 missed by over 1 eV, and the worst by 3.9 eV. Sorted afterwards, those with a face that is said to be made neutral by a partly filled plane, or with a warning of a field, did no better than predicting no change, and those with a gap of over 6 eV were about 1.2 eV off. The work and the dipole are unchecked. About a fifth of the library was added after this comparison: most of its magnets, ordered alloys and semimetals, every crystal of over 24 atoms, and those with Pr, Nd or a noble gas.", "properties": {"valence offset": {"bar": "missed, with a mean error in a change of 0.92 eV, against a bar of 0.35 and 1.76 for predicting no change", "least_change_taken_as_resolved": "0.95 eV"}, "conduction offset": {"bar": "missed, with a mean error in a change of 0.70 eV, against a bar of 0.35 and 1.42 for predicting no change", "least_change_taken_as_resolved": "0.95 eV"}}}, "known_limit": "Our DFT code often warns that a k-mesh, which is shifted off Γ, lacks the crystal's symmetry. For 107 bulk crystals with that warning, the HSE06 gaps were within 0.1 eV of VASP's. Its effect on the slabs is untested.", "warnings": ["Ge₂Sb₂Te₅ is a small ordered cell, which stands for a crystal whose mixed atoms are usually disordered. Its gap and band edges may differ from a random one's by a few tenths of an eV.", "Nothing tests how far the two crystals would react in time, or whether this interface could be grown. Other faces, endings or oxygen contents can give very different values."], "caution": "Some of these results are doubtful; see the notes after them.", "substrate": {"formula": "TlI", "space_group": "Cmcm", "lattice_lengths_A": [4.593, 12.852, 5.215], "face": "(001)", "cells_in_the_ending": 1, "outer_planes_before_relaxing": "TlI, TlI at 2.6 Å", "on_the_relaxed_bare_face": "each element's outermost atom lies at a depth of 0.0 Å for I and 0.1 Å for Tl", "hse06_gap_eV": 2.14, "r2scan_rvv10_gap_without_spin_orbit_coupling_eV": 2.4, "spin_orbit_coupling_included": true, "bare_ionisation_energy_eV": 5.64, "bare_electron_affinity_eV": 3.5}, "film": {"formula": "Ge2Sb2Te5", "space_group": "P-3m1", "lattice_lengths_A": [4.243, 4.243, 17.33], "face": "(0001)", "cells_in_the_ending": 1, "outer_planes_before_relaxing": "Te, Sb at 1.7 Å", "on_the_relaxed_bare_face": "each element's outermost atom lies at a depth of 0.0 Å for Te, 1.7 Å for Sb and 5.3 Å for Ge", "note": "The lattice lengths are the unstrained crystal's, and the bare levels the strained film's.", "hse06_gap_eV": 0.3, "r2scan_rvv10_gap_without_spin_orbit_coupling_eV": 0.37, "spin_orbit_coupling_included": true, "bare_ionisation_energy_eV": 4.86, "bare_electron_affinity_eV": 4.56}, "fit": "9 cells of Ge₂Sb₂Te₅(0001) on 5 of TlI(001), with [2-1-10] along [010], in 147.6 Å² and 232 atoms; the film is strained by +4.2% and +1.0% in the plane and −2.3% along its normal", "values": {"valence_offset_eV": 0.78, "conduction_offset_eV": -1.06, "work_of_separation_J_per_m2": 0.25, "shortest_distance_across_A": 3.59, "interface_dipole_eV": -0.07, "alignment": "straddling (type I), with the lower conduction edge in Ge₂Sb₂Te₅ and the higher valence edge in Ge₂Sb₂Te₅"}, "standard_errors": {}, "definitions": {"valence_offset_eV": "The film's valence edge less the substrate's.", "conduction_offset_eV": "The film's conduction edge less the substrate's.", "work_of_separation_J_per_m2": "The energy to part the interface into two relaxed slabs, with the film still strained.", "shortest_distance_across_A": "The shortest distance between an atom of the substrate and one of the film.", "interface_dipole_eV": "How far joining raises the film's levels against the substrate's, from where a common vacuum level puts them."}, "search": ["the learned potential PET-MAD, with D3's dispersion, relaxed 32 placings, and has a work of separation of 0.25 J/m² for this one", "TlI ends, before relaxing and in one cell of its face, in TlI, TlI at 2.6 Å", "Ge₂Sb₂Te₅ ends, before relaxing and in one cell of its face, in Te, Sb at 1.7 Å"], "other_endings": [], "bonding": "shortest distance across 3.59 Å (Te–Tl, the film's atom first); contacts within 1.17 times their covalent radii and 0.7 Å of both atoms' shortest: none", "structure": {"cell_A": [[0.0, 12.852, 0.0], [-11.482, 6.426, 0.0], [0.0, 0.0, 64.0]], "symbols": "Tl I Tl I Tl I Tl I Tl I Tl I Tl I Tl I Tl I Tl I Tl I Tl I Tl I Tl I Tl I Tl I Tl I Tl I Tl I Tl I Tl I Tl I Tl I Tl I Tl I Tl I Tl I Tl I Tl I Tl I Tl I Tl I Tl I Tl I Tl I Te Sb Te Ge Te Ge Te Sb Te Te Sb Te Ge Te Ge Te Sb Te Te Sb Te Ge Te Ge Te Sb Te Te Sb Te Ge Te Ge Te Sb Te Te Sb Te Ge Te Ge Te Sb Te Te Sb Te Ge Te Ge Te Sb Te Te Sb Te Ge Te Ge Te Sb Te Te Sb Te Ge Te Ge Te Sb Te Te Sb Te Ge Te Ge Te Sb Te Te Sb Te Ge Te Ge Te Sb Te Te Sb Te Ge Te Ge Te Sb Te Te Sb Te Ge Te Ge Te Sb Te Te Sb Te Ge Te Ge Te Sb Te Te Sb Te Ge Te Ge Te Sb Te Te Sb Te Ge Te Ge Te Sb Te Te Sb Te Ge Te Ge Te Sb Te Te Sb Te Ge Te Ge Te Sb Te Te Sb Te Ge Te Ge Te Sb Te", "substrate_atoms": 70, "positions_from_the_learned_potential_A": [[-6.9, 4.95, 7.07], [-6.89, 14.38, 7.0], [-4.59, 14.16, 9.58], [-4.6, 4.62, 9.61], [-6.89, 5.07, 12.29], [-6.89, 14.6, 12.29], [-4.59, 14.21, 14.9], [-4.59, 4.67, 14.9], [-6.89, 5.07, 17.5], [-6.89, 14.6, 17.5], [-4.6, 14.13, 20.16], [-4.59, 4.59, 20.22], [-6.88, 5.0, 22.91], [-6.85, 14.39, 22.73], [-4.6, 11.38, 7.07], [-4.6, 7.95, 7.0], [-2.3, 7.73, 9.58], [-2.3, 11.04, 9.61], [-4.59, 11.5, 12.29], [-4.59, 8.18, 12.29], [-2.3, 7.78, 14.9], [-2.3, 11.1, 14.9], [-4.59, 11.5, 17.5], [-4.59, 8.18, 17.5], [-2.28, 7.7, 20.15], [-2.31, 11.04, 20.17], [-4.62, 11.36, 22.88], [-4.57, 7.82, 22.66], [-2.3, 4.95, 7.07], [-2.3, 1.53, 7.0], [-0.0, 1.31, 9.58], [-0.0, 4.62, 9.61], [-2.3, 5.07, 12.29], [-2.3, 1.75, 12.29], [-0.0, 1.35, 14.9], [-0.0, 4.67, 14.9], [-2.3, 5.07, 17.5], [-2.3, 1.75, 17.5], [-0.03, 1.34, 20.15], [-0.07, 4.65, 20.14], [-2.28, 4.95, 22.9], [-2.37, 1.46, 22.75], [-0.01, 11.38, 7.07], [-0.0, 7.95, 7.0], [-9.19, 14.16, 9.58], [-9.19, 17.47, 9.61], [-0.0, 11.5, 12.29], [-11.48, 14.6, 12.29], [-9.19, 14.21, 14.9], [-9.19, 17.53, 14.9], [-0.0, 11.5, 17.5], [-11.48, 14.6, 17.5], [-9.16, 14.21, 20.14], [-9.12, 17.51, 20.14], [-11.43, 17.99, 22.64], [-11.4, 14.58, 22.63], [-9.19, 11.38, 7.07], [-9.19, 7.95, 7.0], [-6.89, 7.73, 9.58], [-6.89, 11.04, 9.61], [-9.19, 11.5, 12.29], [-9.19, 8.18, 12.29], [-6.89, 7.78, 14.9], [-6.89, 11.1, 14.9], [-9.19, 11.5, 17.5], [-9.19, 8.18, 17.5], [-6.9, 7.72, 20.15], [-6.86, 11.05, 20.15], [-9.21, 11.62, 22.62], [-9.24, 8.2, 22.6], [-9.58, 13.46, 57.0], [-6.91, 13.45, 55.34], [-8.37, 11.32, 53.37], [-9.45, 13.43, 51.71], [-7.14, 13.46, 50.02], [-8.19, 11.28, 48.33], [-9.66, 13.46, 46.7], [-6.99, 13.43, 44.72], [-8.39, 11.31, 43.07], [-9.59, 13.45, 40.07], [-6.93, 13.44, 38.42], [-8.37, 11.32, 36.43], [-9.45, 13.43, 34.79], [-7.14, 13.46, 33.1], [-8.19, 11.28, 31.4], [-9.72, 13.48, 29.74], [-7.07, 13.45, 27.76], [-8.49, 11.3, 26.12], [-9.58, 9.18, 57.0], [-6.91, 9.16, 55.34], [-8.37, 7.03, 53.37], [-9.45, 9.14, 51.71], [-7.14, 9.18, 50.02], [-8.19, 7.0, 48.33], [-9.66, 9.17, 46.7], [-6.99, 9.14, 44.72], [-8.39, 7.03, 43.07], [-9.59, 9.17, 40.07], [-6.93, 9.15, 38.42], [-8.37, 7.03, 36.43], [-9.45, 9.14, 34.79], [-7.14, 9.18, 33.1], [-8.19, 7.0, 31.4], [-9.73, 9.16, 29.74], [-7.06, 9.15, 27.81], [-8.45, 6.98, 26.12], [-9.58, 17.75, 57.0], [-6.91, 4.88, 55.34], [-8.37, 15.6, 53.37], [-9.45, 17.71, 51.71], [-7.14, 4.9, 50.02], [-8.19, 15.57, 48.33], [-9.66, 17.74, 46.7], [-6.99, 4.86, 44.72], [-8.39, 15.6, 43.07], [-9.59, 17.74, 40.07], [-6.93, 4.87, 38.42], [-8.37, 15.6, 36.43], [-9.45, 17.71, 34.79], [-7.14, 4.9, 33.1], [-8.19, 15.57, 31.4], [-9.73, 17.74, 29.71], [-7.11, 4.86, 27.74], [-8.53, 15.6, 26.07], [-1.93, 9.18, 57.0], [-10.74, 15.59, 55.34], [-0.72, 7.03, 53.37], [-1.8, 9.14, 51.71], [-10.97, 15.61, 50.02], [-0.54, 7.0, 48.33], [-2.0, 9.17, 46.7], [-10.82, 15.57, 44.72], [-0.73, 7.03, 43.07], [-1.94, 9.17, 40.07], [-10.76, 15.58, 38.42], [-0.71, 7.03, 36.43], [-1.8, 9.14, 34.79], [-10.97, 15.61, 33.1], [-0.54, 7.0, 31.4], [-2.08, 9.16, 29.74], [-10.89, 15.58, 27.77], [-0.88, 7.01, 26.11], [-1.93, 4.89, 57.0], [-10.74, 11.31, 55.34], [-0.72, 2.75, 53.37], [-1.8, 4.86, 51.71], [-10.97, 11.32, 50.02], [-0.54, 2.71, 48.33], [-2.0, 4.89, 46.7], [-10.82, 11.29, 44.72], [-0.73, 2.74, 43.07], [-1.94, 4.88, 40.07], [-10.76, 11.3, 38.42], [-0.71, 2.75, 36.43], [-1.8, 4.86, 34.79], [-10.97, 11.32, 33.1], [-0.54, 2.71, 31.4], [-2.07, 4.89, 29.73], [-10.93, 11.29, 27.76], [-0.8, 2.79, 26.09], [-1.93, 13.46, 57.0], [-10.74, 7.02, 55.34], [-0.72, 11.32, 53.37], [-1.8, 13.43, 51.71], [-10.97, 7.04, 50.02], [-0.54, 11.28, 48.33], [-2.0, 13.46, 46.7], [-10.82, 7.0, 44.72], [-0.73, 11.31, 43.07], [-1.94, 13.45, 40.07], [-10.76, 7.01, 38.42], [-0.71, 11.32, 36.43], [-1.8, 13.43, 34.79], [-10.97, 7.04, 33.1], [-0.54, 11.28, 31.4], [-2.05, 13.5, 29.74], [-10.89, 7.01, 27.77], [-0.87, 11.3, 26.11], [-5.76, 11.32, 57.0], [-3.08, 11.31, 55.34], [-4.55, 9.18, 53.37], [-5.62, 11.28, 51.71], [-3.31, 11.32, 50.02], [-4.36, 9.14, 48.33], [-5.83, 11.32, 46.7], [-3.16, 11.29, 44.72], [-4.56, 9.17, 43.07], [-5.76, 11.31, 40.07], [-3.1, 11.3, 38.42], [-4.54, 9.17, 36.43], [-5.62, 11.28, 34.79], [-3.31, 11.32, 33.1], [-4.36, 9.14, 31.4], [-5.9, 11.32, 29.73], [-3.29, 11.31, 27.78], [-4.67, 9.22, 26.15], [-5.76, 7.04, 57.0], [-3.08, 7.02, 55.34], [-4.55, 4.89, 53.37], [-5.62, 7.0, 51.71], [-3.31, 7.04, 50.02], [-4.36, 4.86, 48.33], [-5.83, 7.03, 46.7], [-3.16, 7.0, 44.72], [-4.56, 4.89, 43.07], [-5.76, 7.03, 40.07], [-3.1, 7.01, 38.42], [-4.54, 4.89, 36.43], [-5.62, 7.0, 34.79], [-3.31, 7.04, 33.1], [-4.36, 4.86, 31.4], [-5.91, 7.03, 29.74], [-3.22, 7.0, 27.8], [-4.68, 4.88, 26.07], [-5.76, 15.6, 57.0], [-3.08, 2.74, 55.34], [-4.55, 13.46, 53.37], [-5.62, 15.57, 51.71], [-3.31, 2.75, 50.02], [-4.36, 13.42, 48.33], [-5.83, 15.6, 46.7], [-3.16, 2.72, 44.72], [-4.56, 13.45, 43.07], [-5.76, 15.59, 40.07], [-3.1, 2.73, 38.42], [-4.54, 13.46, 36.43], [-5.62, 15.57, 34.79], [-3.31, 2.75, 33.1], [-4.36, 13.42, 31.4], [-5.88, 15.57, 29.74], [-3.23, 2.74, 27.75], [-4.65, 13.45, 26.1]], "relaxed_positions_A": [[-6.9, 4.95, 7.07], [-6.89, 14.38, 7.0], [-4.59, 14.16, 9.58], [-4.6, 4.62, 9.61], [-6.89, 5.07, 12.29], [-6.89, 14.6, 12.29], [-4.59, 14.21, 14.9], [-4.59, 4.67, 14.9], [-6.89, 5.07, 17.5], [-6.89, 14.6, 17.5], [-4.6, 14.13, 20.15], [-4.59, 4.58, 20.25], [-6.88, 4.97, 22.82], [-6.84, 14.39, 22.75], [-4.6, 11.38, 7.07], [-4.6, 7.95, 7.0], [-2.3, 7.73, 9.58], [-2.3, 11.04, 9.61], [-4.59, 11.5, 12.29], [-4.59, 8.18, 12.29], [-2.3, 7.78, 14.9], [-2.3, 11.1, 14.9], [-4.59, 11.5, 17.5], [-4.59, 8.18, 17.5], [-2.27, 7.72, 20.14], [-2.32, 11.04, 20.2], [-4.61, 11.34, 22.78], [-4.56, 7.85, 22.67], [-2.3, 4.95, 7.07], [-2.3, 1.53, 7.0], [-0.0, 1.31, 9.58], [-0.0, 4.62, 9.61], [-2.3, 5.07, 12.29], [-2.3, 1.75, 12.29], [0.0, 1.35, 14.9], [0.0, 4.67, 14.9], [-2.3, 5.07, 17.5], [-2.3, 1.75, 17.5], [-0.03, 1.35, 20.13], [-0.08, 4.65, 20.16], [-2.28, 4.91, 22.83], [-2.38, 1.46, 22.77], [-0.01, 11.38, 7.07], [-0.0, 7.95, 7.0], [-9.19, 14.16, 9.58], [-9.19, 17.47, 9.61], [0.0, 11.5, 12.29], [-11.48, 14.6, 12.29], [-9.19, 14.21, 14.9], [-9.19, 17.53, 14.9], [0.0, 11.5, 17.5], [-11.48, 14.6, 17.5], [-9.16, 14.21, 20.13], [-9.12, 17.51, 20.16], [-11.44, 17.98, 22.61], [-11.41, 14.59, 22.64], [-9.19, 11.38, 7.07], [-9.19, 7.95, 7.0], [-6.89, 7.73, 9.58], [-6.89, 11.04, 9.61], [-9.19, 11.5, 12.29], [-9.19, 8.18, 12.29], [-6.89, 7.78, 14.9], [-6.89, 11.1, 14.9], [-9.19, 11.5, 17.5], [-9.19, 8.18, 17.5], [-6.9, 7.73, 20.14], [-6.85, 11.05, 20.18], [-9.22, 11.6, 22.6], [-9.24, 8.21, 22.61], [-9.58, 13.45, 56.97], [-6.91, 13.44, 55.31], [-8.37, 11.31, 53.33], [-9.45, 13.42, 51.68], [-7.14, 13.45, 49.99], [-8.19, 11.27, 48.3], [-9.65, 13.45, 46.66], [-6.99, 13.42, 44.69], [-8.38, 11.3, 43.03], [-9.59, 13.44, 40.04], [-6.93, 13.43, 38.38], [-8.36, 11.3, 36.4], [-9.45, 13.42, 34.75], [-7.14, 13.45, 33.07], [-8.19, 11.27, 31.37], [-9.71, 13.48, 29.74], [-7.06, 13.44, 27.73], [-8.5, 11.31, 26.1], [-9.58, 9.17, 56.97], [-6.91, 9.15, 55.31], [-8.37, 7.02, 53.33], [-9.45, 9.13, 51.68], [-7.14, 9.17, 49.99], [-8.19, 6.99, 48.3], [-9.65, 9.16, 46.66], [-6.99, 9.13, 44.69], [-8.38, 7.02, 43.03], [-9.59, 9.16, 40.04], [-6.93, 9.14, 38.38], [-8.36, 7.02, 36.4], [-9.45, 9.13, 34.75], [-7.14, 9.17, 33.07], [-8.19, 6.99, 31.37], [-9.73, 9.17, 29.72], [-7.04, 9.14, 27.79], [-8.46, 6.99, 26.1], [-9.58, 17.74, 56.97], [-6.91, 4.87, 55.31], [-8.37, 15.59, 53.33], [-9.45, 17.7, 51.68], [-7.14, 4.88, 49.99], [-8.19, 15.55, 48.3], [-9.65, 17.73, 46.66], [-6.99, 4.85, 44.69], [-8.38, 15.58, 43.03], [-9.59, 17.72, 40.04], [-6.93, 4.86, 38.38], [-8.36, 15.59, 36.4], [-9.45, 17.7, 34.75], [-7.14, 4.88, 33.07], [-8.19, 15.55, 31.37], [-9.73, 17.74, 29.71], [-7.1, 4.85, 27.71], [-8.53, 15.61, 26.04], [-1.93, 9.17, 56.97], [-10.73, 15.58, 55.31], [-0.72, 7.02, 53.33], [-1.79, 9.13, 51.68], [-10.97, 15.59, 49.99], [-0.53, 6.99, 48.3], [-2.0, 9.16, 46.66], [-10.82, 15.56, 44.69], [-0.73, 7.02, 43.03], [-1.94, 9.16, 40.04], [-10.76, 15.57, 38.38], [-0.71, 7.02, 36.4], [-1.79, 9.13, 34.75], [-10.97, 15.59, 33.07], [-0.53, 6.99, 31.37], [-2.08, 9.16, 29.73], [-10.89, 15.57, 27.74], [-0.88, 7.01, 26.08], [-1.93, 4.88, 56.97], [-10.73, 11.29, 55.31], [-0.72, 2.74, 53.33], [-1.79, 4.85, 51.68], [-10.97, 11.31, 49.99], [-0.53, 2.7, 48.3], [-2.0, 4.88, 46.66], [-10.82, 11.27, 44.69], [-0.73, 2.73, 43.03], [-1.94, 4.87, 40.04], [-10.76, 11.28, 38.38], [-0.71, 2.74, 36.4], [-1.79, 4.85, 34.75], [-10.97, 11.31, 33.07], [-0.53, 2.7, 31.37], [-2.08, 4.89, 29.72], [-10.93, 11.28, 27.72], [-0.8, 2.79, 26.06], [-1.93, 13.45, 56.97], [-10.73, 7.01, 55.31], [-0.72, 11.31, 53.33], [-1.79, 13.42, 51.68], [-10.97, 7.03, 49.99], [-0.53, 11.27, 48.3], [-2.0, 13.45, 46.66], [-10.82, 6.99, 44.69], [-0.73, 11.3, 43.03], [-1.94, 13.44, 40.04], [-10.76, 7.0, 38.38], [-0.71, 11.3, 36.4], [-1.79, 13.42, 34.75], [-10.97, 7.03, 33.07], [-0.53, 11.27, 31.37], [-2.06, 13.49, 29.73], [-10.87, 7.0, 27.75], [-0.88, 11.31, 26.09], [-5.75, 11.31, 56.97], [-3.08, 11.29, 55.31], [-4.54, 9.17, 53.33], [-5.62, 11.27, 51.68], [-3.31, 11.31, 49.99], [-4.36, 9.13, 48.3], [-5.83, 11.3, 46.66], [-3.16, 11.27, 44.69], [-4.56, 9.16, 43.03], [-5.76, 11.3, 40.04], [-3.1, 11.28, 38.38], [-4.54, 9.16, 36.4], [-5.62, 11.27, 34.75], [-3.31, 11.31, 33.07], [-4.36, 9.13, 31.37], [-5.91, 11.33, 29.72], [-3.29, 11.3, 27.74], [-4.68, 9.23, 26.12], [-5.75, 7.03, 56.97], [-3.08, 7.01, 55.31], [-4.54, 4.88, 53.33], [-5.62, 6.99, 51.68], [-3.31, 7.03, 49.99], [-4.36, 4.84, 48.3], [-5.83, 7.02, 46.66], [-3.16, 6.99, 44.69], [-4.56, 4.87, 43.03], [-5.76, 7.01, 40.04], [-3.1, 7.0, 38.38], [-4.54, 4.88, 36.4], [-5.62, 6.99, 34.75], [-3.31, 7.03, 33.07], [-4.36, 4.84, 31.37], [-5.91, 7.03, 29.73], [-3.22, 7.0, 27.77], [-4.69, 4.89, 26.05], [-5.75, 15.59, 56.97], [-3.08, 2.73, 55.31], [-4.54, 13.45, 53.33], [-5.62, 15.56, 51.68], [-3.31, 2.74, 49.99], [-4.36, 13.41, 48.3], [-5.83, 15.59, 46.66], [-3.16, 2.71, 44.69], [-4.56, 13.44, 43.03], [-5.76, 15.58, 40.04], [-3.1, 2.72, 38.38], [-4.54, 13.45, 36.4], [-5.62, 15.56, 34.75], [-3.31, 2.74, 33.07], [-4.36, 13.41, 31.37], [-5.88, 15.58, 29.74], [-3.22, 2.72, 27.71], [-4.66, 13.45, 26.06]], "largest_force_eV_per_A": 0.05}, "notes_on_the_results": {"warnings": ["The slab of Ge₂Sb₂Te₅ carries a field, by which its levels are put 0.15 eV higher at the interface than in its middle. The values are less sure for that.", "Spin–orbit coupling may close or invert Ge₂Sb₂Te₅'s gap, so its edges may be out by a few tenths of an eV.", "The comparison with measurements had no search of the whole zone, and took every spin–orbit shift from r²SCAN, so it doesn't test how the edges of TlI and Ge₂Sb₂Te₅ are found here."]}, "run_times": ["structure search with the learned potential PET-MAD and D3 (232 atoms): 344 s on 16 vCPUs (AMD EPYC).", "r²SCAN+rVV10 potentials and edges of a bulk crystal in our DFT code, 2 runs (4 to 9 atoms): 6 to 9 s each on 16 vCPUs (AMD EPYC).", "HSE06 band edges of a bulk crystal in our DFT code, 2 runs (4 to 9 atoms): 13 to 17 s each on 16 vCPUs (AMD EPYC).", "r²SCAN+rVV10 relaxation of a slab in our DFT code (232 atoms): 543 s on 60 vCPUs (Intel Xeon).", "r²SCAN+rVV10 single point of a slab in our DFT code (232 atoms): 646 s on 60 vCPUs (Intel Xeon).", "r²SCAN+rVV10 relaxation of a slab in our DFT code, 2 runs (70 to 162 atoms): 115 to 478 s each on 16 vCPUs (AMD EPYC).", "r²SCAN+rVV10 single point of a slab in our DFT code, 2 runs (70 to 162 atoms): 36 to 247 s each on 16 vCPUs (AMD EPYC, Intel Xeon).", "r²SCAN+rVV10 relaxation of a slab in our DFT code, with no result as it stopped with an error, 2 runs: 306 to 346 s each on 16 vCPUs (AMD EPYC, Intel Xeon).", "r²SCAN+rVV10 single point of a slab in our DFT code, with no result as it stopped with an error, 2 runs: 358 to 371 s each on 16 vCPUs (AMD EPYC).", "HSE06 band edges of TlI, at listed points and over the zone, in our DFT code (4 atoms): 14 s on 16 vCPUs (Intel Xeon).", "HSE06 band edges of TlI over the zone, without and with spin–orbit coupling, each started from r²SCAN, in our DFT code (4 atoms): 87 s on 16 vCPUs (Intel Xeon).", "HSE06 band edges of Ge₂Sb₂Te₅, at listed points and over the zone, in our DFT code (9 atoms): 21 s on 16 vCPUs (Intel Xeon).", "HSE06 band edges of Ge₂Sb₂Te₅ over the zone, without and with spin–orbit coupling, each started from r²SCAN, in our DFT code (9 atoms): 351 s on 16 vCPUs (Intel Xeon)."]}